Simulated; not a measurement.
{"material": "Ibam Ba₂ZnSb₂(010) on Aea2 Si₂CN₄(100)", "family": "junctions of semiconductors and insulators", "design": {"substrate": "Si2CN4", "film": "Ba2ZnSb2", "fit": 1}, "method": "One abrupt interface between two stoichiometric slabs in vacuum, at 0 K, with the film strained to the substrate. Indices are on the axes of each space group's standard setting. Each crystal was relaxed beforehand in r²SCAN+rVV10 in VASP. The learned potential PET-MAD ranked its faces and endings, and with D3 chose the arrangement, and but for magnetic metals and some other magnets set the film's thinning and inner displacements and each slab's far face, which DFT holds as they are. r²SCAN+rVV10 in our DFT code (PAW, 480 eV, dipole correction) relaxed up to 6 Å on each side of the interface, and the same atoms of each slab alone, for up to three pairs of endings. The values are those of the pair with the highest work of separation less the cost of its two cuts, which is the potential's less what the bare slabs gain in DFT. Band edges are those of the unstrained bulk crystals in HSE06, plus any spin–orbit shift from r²SCAN in VASP, lined up by the atoms' potentials in each slab's middle, and followed to the interface along any field there.", "check_against_measurements": {"summary": "The valence offsets were compared with published measurements on 103 pairs, whatever face was measured, and the conduction offsets on 40, many of them derived from measured gaps. They were 0.91 and 0.93 eV off (root mean square). Half of the valence offsets were within 0.38 eV, but 19 missed by over 1 eV, and the worst by 3.9 eV. Sorted afterwards, those with a face that is said to be made neutral by a partly filled plane, or with a warning of a field, did no better than predicting no change, and those with a gap of over 6 eV were about 1.2 eV off. The work and the dipole are unchecked. About a fifth of the library was added after this comparison: most of its magnets, ordered alloys and semimetals, every crystal of over 24 atoms, and those with Pr, Nd or a noble gas.", "properties": {"valence offset": {"bar": "missed, with a mean error in a change of 0.92 eV, against a bar of 0.35 and 1.76 for predicting no change", "least_change_taken_as_resolved": "0.95 eV"}, "conduction offset": {"bar": "missed, with a mean error in a change of 0.70 eV, against a bar of 0.35 and 1.42 for predicting no change", "least_change_taken_as_resolved": "0.95 eV"}}}, "known_limit": "Our DFT code often warns that a k-mesh, which is shifted off Γ, lacks the crystal's symmetry. For 107 bulk crystals with that warning, the HSE06 gaps were within 0.1 eV of VASP's. Its effect on the slabs is untested.", "warnings": ["Nothing tests how far the two crystals would react in time, or whether this interface could be grown. Other faces, endings or oxygen contents can give very different values."], "caution": "Some of these results are doubtful; see the notes after them.", "substrate": {"formula": "Si2CN4", "space_group": "Aea2", "lattice_lengths_A": [5.447, 13.937, 4.835], "face": "(100)", "cells_in_the_ending": 1, "outer_planes_before_relaxing": "SiN, CN₂ at 0.7 Å, SiN at 1.3 Å, SiN at 2.8 Å", "on_the_relaxed_bare_face": "each element's outermost atom lies at a depth of 0.0 Å for N, 0.4 Å for C and 0.5 Å for Si", "hse06_gap_eV": 5.77, "r2scan_rvv10_gap_without_spin_orbit_coupling_eV": 4.9, "spin_orbit_coupling_included": false, "bare_ionisation_energy_eV": 7.69, "bare_electron_affinity_eV": 1.92}, "film": {"formula": "Ba2ZnSb2", "space_group": "Ibam", "lattice_lengths_A": [7.205, 14.174, 6.968], "face": "(010)", "cells_in_the_ending": 1, "outer_planes_before_relaxing": "Ba₂, Sb₂ at 0.4 Å, Zn₂ at 1.9 Å", "on_the_relaxed_bare_face": "each element's outermost atom lies at a depth of 0.0 Å for Ba, 0.3 Å for Sb and 1.9 Å for Zn", "note": "The lattice lengths are the unstrained crystal's, and the bare levels the strained film's.", "hse06_gap_eV": 0.62, "r2scan_rvv10_gap_without_spin_orbit_coupling_eV": 0.56, "spin_orbit_coupling_included": true, "bare_ionisation_energy_eV": 3.0, "bare_electron_affinity_eV": 2.39}, "fit": "2 cells of Ba₂ZnSb₂(010) on 3 of Si₂CN₄(100), with [10-1] along [01-3], in 101.1 Å² and 227 atoms; the film is strained by +0.7% and +0.0% in the plane and +0.0% along its normal", "values": {"valence_offset_eV": 3.35, "conduction_offset_eV": -1.8, "work_of_separation_J_per_m2": 0.7, "shortest_distance_across_A": 2.68, "interface_dipole_eV": -1.33, "alignment": "straddling (type I), with the lower conduction edge in Ba₂ZnSb₂ and the higher valence edge in Ba₂ZnSb₂"}, "standard_errors": {}, "definitions": {"valence_offset_eV": "The film's valence edge less the substrate's.", "conduction_offset_eV": "The film's conduction edge less the substrate's.", "work_of_separation_J_per_m2": "The energy to part the interface into two relaxed slabs, with the film still strained.", "shortest_distance_across_A": "The shortest distance between an atom of the substrate and one of the film.", "interface_dipole_eV": "How far joining raises the film's levels against the substrate's, from where a common vacuum level puts them."}, "search": ["the learned potential PET-MAD, with D3's dispersion, relaxed 32 placings, and has a work of separation of 0.82 J/m² for this one", "Si₂CN₄ ends, before relaxing and in one cell of its face, in SiN, CN₂ at 0.7 Å, SiN at 1.3 Å, SiN at 2.8 Å", "Ba₂ZnSb₂ ends, before relaxing and in one cell of its face, in Ba₂, Sb₂ at 0.4 Å, Zn₂ at 1.9 Å"], "other_endings": [], "bonding": "shortest distance across 2.68 Å (Ba–N, the film's atom first); contacts within 1.17 times their covalent radii and 0.7 Å of both atoms' shortest: Ba–N 6.9 per nm² at 2.68–3.28 Å, Sb–Si 2.0 per nm² at 2.74–2.77 Å, Ba–Si 3.0 per nm² at 3.31–3.43 Å, Ba–C 1.0 per nm² at 3.35 Å", "structure": {"cell_A": [[7.253, 6.968, 0.0], [-7.253, 6.968, 0.0], [0.0, 0.0, 60.48]], "symbols": "N Si N C N Si N N Si N C N Si N N Si N C N Si N N Si N C N Si N N Si N C N Si N N Si N C N Si N N Si N C N Si N N Si N C N Si N N Si N C N Si N N Si N C N Si N N Si N C N Si N N Si N C N Si N N Si N C N Si N N Si N C N Si N N Si N C N Si N N Si N C N Si N N Si N C N Si N N Si N C N Si N N Si N C N Si N N Si N C N Si N N Si N C N Si N Ba Ba Sb Sb Zn Zn Sb Sb Ba Ba Ba Ba Sb Sb Zn Zn Sb Sb Ba Ba Ba Ba Sb Sb Zn Zn Sb Sb Ba Ba Ba Ba Sb Sb Zn Zn Sb Sb Ba Ba Ba Ba Sb Sb Zn Zn Sb Sb Ba Ba Ba Ba Sb Sb Zn Zn Sb Sb Ba Ba Ba Ba Sb Sb Zn Zn Sb Sb Ba Ba Ba Ba Sb Sb Zn Zn Sb Sb Ba Ba", "substrate_atoms": 147, "positions_from_the_learned_potential_A": [[1.68, 9.65, 7.9], [0.19, 9.3, 8.39], [-0.53, 7.8, 8.32], [-0.29, 6.6, 8.35], [-4.99, 5.42, 8.38], [2.4, 10.76, 8.91], [-0.75, 10.46, 9.19], [1.68, 10.71, 10.53], [0.0, 11.07, 10.65], [-0.27, 12.73, 10.83], [2.2, 6.93, 11.13], [2.19, 8.1, 11.41], [2.42, 9.76, 11.75], [-0.75, 10.16, 11.91], [1.68, 10.14, 13.27], [0.01, 9.78, 13.42], [-0.27, 8.16, 13.8], [-0.24, 6.97, 13.95], [-5.11, 5.77, 14.09], [2.42, 11.12, 14.47], [-0.74, 10.77, 14.63], [1.68, 10.77, 15.99], [0.01, 11.12, 16.14], [-0.27, 12.74, 16.53], [2.18, 6.97, 16.67], [2.14, 8.16, 16.81], [2.42, 9.78, 17.19], [-0.74, 10.14, 17.35], [1.68, 10.14, 18.71], [0.01, 9.78, 18.87], [-0.27, 8.16, 19.25], [-0.24, 6.97, 19.39], [-5.11, 5.77, 19.53], [2.42, 11.12, 19.92], [-0.74, 10.77, 20.07], [1.68, 10.76, 21.44], [0.02, 11.13, 21.57], [-0.19, 12.79, 21.87], [2.23, 7.09, 22.15], [2.17, 8.22, 22.56], [2.43, 9.9, 22.73], [-0.72, 10.25, 22.85], [1.71, 10.4, 24.22], [0.01, 10.14, 24.42], [-0.25, 8.44, 24.89], [-0.04, 7.3, 24.55], [-5.08, 5.94, 25.4], [2.61, 11.18, 25.51], [-0.72, 11.12, 25.57], [-3.15, 9.65, 7.9], [-4.64, 9.3, 8.39], [-5.37, 7.8, 8.32], [-5.12, 6.6, 8.35], [4.68, 5.42, 8.38], [-2.44, 10.76, 8.91], [1.66, 3.5, 9.19], [-3.16, 10.71, 10.53], [2.42, 4.1, 10.65], [2.15, 5.76, 10.83], [-2.63, 6.93, 11.13], [-2.65, 8.1, 11.41], [-2.41, 9.76, 11.75], [1.67, 3.19, 11.91], [-3.15, 10.14, 13.27], [2.42, 2.82, 13.42], [-5.11, 8.16, 13.8], [-5.08, 6.97, 13.95], [4.56, 5.77, 14.09], [-2.41, 11.12, 14.47], [1.68, 3.8, 14.63], [-3.15, 10.77, 15.99], [2.42, 4.15, 16.14], [2.14, 5.77, 16.53], [-2.66, 6.97, 16.67], [-2.69, 8.16, 16.81], [-2.41, 9.78, 17.19], [1.68, 3.17, 17.35], [-3.15, 10.14, 18.71], [2.42, 2.82, 18.87], [-5.11, 8.16, 19.25], [-5.08, 6.97, 19.39], [4.56, 5.77, 19.53], [-2.41, 11.12, 19.92], [1.68, 3.8, 20.07], [-3.17, 10.78, 21.48], [2.44, 4.3, 21.55], [2.21, 5.95, 21.77], [-2.61, 7.05, 22.2], [-2.65, 8.22, 22.51], [-2.4, 9.88, 22.76], [1.58, 3.55, 22.96], [-3.1, 10.35, 24.31], [2.51, 3.0, 24.53], [-4.93, 8.27, 24.72], [-4.97, 7.1, 25.04], [4.77, 6.09, 24.22], [-2.27, 11.67, 25.22], [1.67, 4.1, 25.5], [-0.73, 2.68, 7.9], [-2.22, 2.33, 8.39], [4.3, 7.8, 8.32], [4.55, 6.6, 8.35], [-0.15, 5.42, 8.38], [-0.02, 3.79, 8.91], [-3.17, 3.5, 9.19], [-0.74, 3.74, 10.53], [-2.42, 4.1, 10.65], [-2.69, 5.76, 10.83], [7.04, 6.93, 11.13], [-0.23, 1.13, 11.41], [0.0, 2.79, 11.75], [-3.16, 3.19, 11.91], [-0.74, 3.17, 13.27], [-2.41, 2.82, 13.42], [4.56, 8.16, 13.8], [4.59, 6.97, 13.95], [-0.27, 5.77, 14.09], [0.01, 4.15, 14.47], [-3.15, 3.8, 14.63], [-0.74, 3.8, 15.99], [-2.41, 4.15, 16.14], [-2.69, 5.77, 16.53], [7.01, 6.97, 16.67], [-0.27, 1.2, 16.81], [0.01, 2.82, 17.19], [-3.15, 3.17, 17.35], [-0.74, 3.17, 18.71], [-2.41, 2.82, 18.87], [4.56, 8.16, 19.25], [4.59, 6.97, 19.39], [-0.27, 5.77, 19.53], [0.01, 4.15, 19.92], [-3.15, 3.8, 20.07], [-0.76, 3.81, 21.4], [-2.42, 4.24, 21.55], [-2.62, 5.88, 21.92], [7.17, 6.99, 22.06], [0.01, 1.2, 22.27], [-0.0, 2.82, 22.56], [-3.14, 3.27, 22.77], [-0.69, 3.39, 24.03], [-2.36, 3.13, 24.28], [4.84, 8.43, 24.81], [4.81, 7.27, 24.5], [0.09, 6.12, 24.3], [0.58, 4.5, 24.32], [-3.01, 4.03, 25.49], [1.7, 2.43, 52.58], [4.77, 5.92, 52.58], [-6.16, 5.92, 52.24], [-1.88, 2.44, 52.24], [-0.39, 0.69, 50.67], [-0.39, 11.15, 50.67], [5.38, 5.92, 49.16], [1.09, 2.44, 49.15], [-2.57, 9.41, 48.76], [-5.47, 5.92, 48.76], [5.4, 5.91, 45.58], [1.06, 2.43, 45.58], [4.7, 9.41, 45.22], [-5.49, 5.9, 45.22], [3.23, 4.17, 43.64], [3.23, 7.66, 43.66], [1.76, 2.42, 42.08], [4.69, 5.93, 42.07], [1.06, 12.88, 41.72], [-1.86, 9.4, 41.72], [1.77, 2.43, 38.49], [4.69, 5.92, 38.49], [1.07, 12.9, 38.13], [-1.86, 2.42, 38.14], [-0.39, 0.69, 36.55], [-0.4, 11.14, 36.57], [5.39, 5.9, 34.99], [1.07, 2.45, 34.99], [-2.56, 9.4, 34.63], [-5.48, 5.92, 34.63], [5.33, 5.88, 31.44], [1.05, 2.42, 31.48], [4.67, 9.35, 30.98], [-5.54, 5.89, 31.17], [3.22, 4.02, 29.47], [3.22, 7.72, 29.33], [1.79, 9.72, 27.75], [4.51, 5.73, 27.75], [0.69, 12.93, 27.74], [-1.82, 9.22, 27.39], [1.7, 9.4, 52.58], [-2.48, 5.92, 52.58], [1.1, 5.92, 52.24], [-1.88, 9.41, 52.24], [-0.39, 7.66, 50.67], [-0.39, 4.18, 50.67], [-1.88, 5.92, 49.16], [1.09, 9.4, 49.15], [4.68, 9.41, 48.76], [1.79, 5.92, 48.76], [-1.86, 5.91, 45.58], [1.06, 9.4, 45.58], [-2.55, 9.41, 45.22], [1.76, 5.9, 45.22], [-4.02, 4.17, 43.64], [-4.02, 7.66, 43.66], [1.76, 9.38, 42.08], [-2.56, 5.93, 42.07], [1.06, 5.92, 41.72], [-1.86, 2.43, 41.72], [1.77, 9.4, 38.49], [-2.56, 5.92, 38.49], [1.07, 5.93, 38.13], [-1.86, 9.38, 38.14], [-0.39, 7.66, 36.55], [-0.4, 4.17, 36.57], [-1.87, 5.9, 34.99], [1.07, 9.42, 34.99], [4.69, 9.4, 34.63], [1.77, 5.92, 34.63], [-1.8, 5.91, 31.49], [1.08, 9.45, 31.4], [-2.5, 9.42, 31.1], [1.81, 5.98, 30.95], [-4.02, 4.32, 29.5], [-4.02, 7.6, 29.6], [1.72, 2.27, 28.15], [-2.44, 5.99, 28.16], [1.1, 5.76, 27.48], [-1.9, 2.57, 27.47]], "relaxed_positions_A": [[1.68, 9.65, 7.9], [0.19, 9.3, 8.39], [-0.53, 7.8, 8.32], [-0.29, 6.6, 8.35], [-4.99, 5.42, 8.38], [2.4, 10.76, 8.91], [-0.75, 10.46, 9.19], [1.68, 10.71, 10.53], [0.0, 11.07, 10.65], [-0.27, 12.73, 10.83], [2.2, 6.93, 11.13], [2.19, 8.1, 11.41], [2.42, 9.76, 11.75], [-0.75, 10.16, 11.91], [1.68, 10.14, 13.27], [0.01, 9.78, 13.42], [-0.27, 8.16, 13.8], [-0.24, 6.97, 13.95], [-5.11, 5.77, 14.09], [2.42, 11.12, 14.47], [-0.74, 10.77, 14.63], [1.68, 10.77, 15.99], [0.01, 11.12, 16.14], [-0.27, 12.74, 16.53], [2.18, 6.97, 16.67], [2.14, 8.16, 16.81], [2.42, 9.78, 17.19], [-0.74, 10.14, 17.35], [1.68, 10.14, 18.71], [0.01, 9.78, 18.87], [-0.27, 8.16, 19.25], [-0.24, 6.97, 19.39], [-5.11, 5.77, 19.53], [2.42, 11.12, 19.92], [-0.74, 10.77, 20.07], [1.68, 10.76, 21.44], [0.01, 11.13, 21.58], [-0.21, 12.8, 21.85], [2.22, 7.1, 22.13], [2.17, 8.23, 22.54], [2.43, 9.91, 22.74], [-0.73, 10.26, 22.85], [1.7, 10.39, 24.23], [0.01, 10.12, 24.44], [-0.26, 8.42, 24.88], [-0.06, 7.28, 24.53], [-5.07, 5.93, 25.39], [2.6, 11.15, 25.55], [-0.72, 11.08, 25.59], [-3.15, 9.65, 7.9], [-4.64, 9.3, 8.39], [-5.37, 7.8, 8.32], [-5.12, 6.6, 8.35], [4.68, 5.42, 8.38], [-2.44, 10.76, 8.91], [1.66, 3.5, 9.19], [-3.16, 10.71, 10.53], [2.42, 4.1, 10.65], [2.15, 5.76, 10.83], [-2.63, 6.93, 11.13], [-2.65, 8.1, 11.41], [-2.41, 9.76, 11.75], [1.67, 3.19, 11.91], [-3.15, 10.14, 13.27], [2.42, 2.82, 13.42], [-5.11, 8.16, 13.8], [-5.08, 6.97, 13.95], [4.56, 5.77, 14.09], [-2.41, 11.12, 14.47], [1.68, 3.8, 14.63], [-3.15, 10.77, 15.99], [2.42, 4.15, 16.14], [2.14, 5.77, 16.53], [-2.66, 6.97, 16.67], [-2.69, 8.16, 16.81], [-2.41, 9.78, 17.19], [1.68, 3.17, 17.35], [-3.15, 10.14, 18.71], [2.42, 2.82, 18.87], [-5.11, 8.16, 19.25], [-5.08, 6.97, 19.39], [4.56, 5.77, 19.53], [-2.41, 11.12, 19.92], [1.68, 3.8, 20.07], [-3.17, 10.78, 21.47], [2.44, 4.3, 21.56], [2.21, 5.97, 21.73], [-2.62, 7.07, 22.18], [-2.66, 8.23, 22.49], [-2.41, 9.89, 22.78], [1.58, 3.57, 22.94], [-3.11, 10.34, 24.32], [2.5, 2.97, 24.58], [-5.0, 8.25, 24.65], [-5.0, 7.08, 25.01], [4.8, 6.04, 24.21], [-2.27, 11.65, 25.27], [1.67, 4.11, 25.5], [-0.73, 2.68, 7.9], [-2.22, 2.33, 8.39], [4.3, 7.8, 8.32], [4.55, 6.6, 8.35], [-0.15, 5.42, 8.38], [-0.02, 3.79, 8.91], [-3.17, 3.5, 9.19], [-0.74, 3.74, 10.53], [-2.42, 4.1, 10.65], [-2.69, 5.76, 10.83], [7.04, 6.93, 11.13], [-0.23, 1.13, 11.41], [0.0, 2.79, 11.75], [-3.16, 3.19, 11.91], [-0.74, 3.17, 13.27], [-2.41, 2.82, 13.42], [4.56, 8.16, 13.8], [4.59, 6.97, 13.95], [-0.27, 5.77, 14.09], [0.01, 4.15, 14.47], [-3.15, 3.8, 14.63], [-0.74, 3.8, 15.99], [-2.41, 4.15, 16.14], [-2.69, 5.77, 16.53], [7.01, 6.97, 16.67], [-0.27, 1.2, 16.81], [0.01, 2.82, 17.19], [-3.15, 3.17, 17.35], [-0.74, 3.17, 18.71], [-2.41, 2.82, 18.87], [4.56, 8.16, 19.25], [4.59, 6.97, 19.39], [-0.27, 5.77, 19.53], [0.01, 4.15, 19.92], [-3.15, 3.8, 20.07], [-0.76, 3.81, 21.39], [-2.42, 4.24, 21.56], [-2.64, 5.9, 21.86], [7.18, 7.0, 22.03], [0.04, 1.22, 22.2], [0.01, 2.83, 22.56], [-3.15, 3.28, 22.77], [-0.69, 3.38, 24.02], [-2.36, 3.11, 24.3], [4.86, 8.4, 24.75], [4.84, 7.23, 24.46], [0.08, 6.1, 24.25], [0.57, 4.5, 24.33], [-3.01, 3.98, 25.52], [1.75, 2.45, 52.66], [4.82, 5.94, 52.67], [-6.11, 5.94, 52.33], [-1.83, 2.45, 52.33], [-0.34, 0.71, 50.76], [-0.34, 11.16, 50.76], [5.42, 5.94, 49.24], [1.14, 2.45, 49.24], [-2.53, 9.42, 48.84], [-5.42, 5.93, 48.84], [5.44, 5.93, 45.66], [1.11, 2.45, 45.66], [4.75, 9.43, 45.3], [-5.44, 5.92, 45.31], [3.28, 4.19, 43.72], [3.28, 7.67, 43.74], [1.81, 2.43, 42.16], [4.74, 5.95, 42.16], [1.11, 12.9, 41.8], [-1.81, 9.42, 41.8], [1.82, 2.45, 38.58], [4.74, 5.93, 38.58], [1.12, 12.91, 38.22], [-1.81, 2.43, 38.22], [-0.35, 0.7, 36.64], [-0.35, 11.16, 36.65], [5.43, 5.91, 35.07], [1.12, 2.46, 35.07], [-2.52, 9.42, 34.71], [-5.44, 5.93, 34.71], [5.37, 5.89, 31.54], [1.11, 2.43, 31.52], [4.75, 9.35, 31.03], [-5.52, 5.88, 31.24], [3.26, 4.07, 29.53], [3.25, 7.73, 29.42], [1.81, 9.74, 27.8], [4.55, 5.75, 27.76], [0.77, 12.97, 27.81], [-1.82, 9.23, 27.52], [1.75, 9.42, 52.66], [-2.43, 5.94, 52.67], [1.14, 5.94, 52.33], [-1.83, 9.42, 52.33], [-0.34, 7.68, 50.76], [-0.34, 4.19, 50.76], [-1.83, 5.94, 49.24], [1.14, 9.42, 49.24], [4.73, 9.42, 48.84], [1.83, 5.93, 48.84], [-1.81, 5.93, 45.66], [1.11, 9.42, 45.66], [-2.51, 9.43, 45.3], [1.81, 5.92, 45.31], [-3.97, 4.19, 43.72], [-3.97, 7.67, 43.74], [1.81, 9.4, 42.16], [-2.51, 5.95, 42.16], [1.11, 5.93, 41.8], [-1.81, 2.45, 41.8], [1.82, 9.41, 38.58], [-2.51, 5.93, 38.58], [1.12, 5.95, 38.22], [-1.81, 9.4, 38.22], [-0.35, 7.67, 36.64], [-0.35, 4.19, 36.65], [-1.82, 5.91, 35.07], [1.12, 9.43, 35.07], [4.74, 9.42, 34.71], [1.82, 5.93, 34.71], [-1.77, 5.92, 31.53], [1.13, 9.46, 31.5], [-2.44, 9.45, 31.17], [1.82, 6.0, 30.99], [-3.98, 4.3, 29.55], [-3.97, 7.6, 29.68], [1.81, 2.28, 28.18], [-2.41, 5.99, 28.2], [1.11, 5.78, 27.53], [-1.83, 2.58, 27.52]], "largest_force_eV_per_A": 0.044}, "notes_on_the_results": {"warnings": ["The joined cell has rearranged, moving an atom of Si in Si₂CN₄ by 1.2 Å, and another search could end elsewhere."]}, "run_times": ["structure search with the learned potential PET-MAD and D3 (227 atoms): 705 s on 16 vCPUs (Intel Xeon).", "r²SCAN+rVV10 potentials and edges of a bulk crystal in our DFT code, 2 runs (10 to 14 atoms): 5 to 10 s each on 16 vCPUs (AMD EPYC).", "HSE06 band edges of a bulk crystal in our DFT code, 2 runs (10 to 14 atoms): 16 to 20 s each on 16 vCPUs (AMD EPYC).", "r²SCAN+rVV10 relaxation of a slab in our DFT code, 3 runs (80 to 227 atoms): 69 to 1,292 s each on 16 vCPUs (AMD EPYC, Intel Xeon).", "r²SCAN+rVV10 single point of a slab in our DFT code, 3 runs (80 to 227 atoms): 26 to 194 s each on 16 vCPUs (AMD EPYC, Intel Xeon)."]}